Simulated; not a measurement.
{"formula": "Fr2PbBi2", "space_group": "C2/m", "property": "Bader charges", "method": {"name": "r²SCAN+rVV10, with Bader's analysis of the density", "program": "our DFT code", "known_error": "In our tests on over 100 crystals, our DFT code's and VASP's mean charges of an element differed by 0.01 e in the median, and by about 0.3 e at most, in perchlorates, where our DFT code's match a calculation with all the electrons."}, "notes": ["Sites are numbered by element in the order of the structure's list, and are given only where an element's atoms differ by 0.05 e or more.", "A Bader charge is not an oxidation state: in a salt it's usually smaller, and in an alloy it also counts how the atoms share the space.", "Our own script averages the atoms' charges, and gives any maximum of the density on a bond between two like atoms of a non-metal or metalloid to those atoms.", "Electrons between the atoms, as in an electride, count as an atom's unless the density has a maximum there.", "The values leave out spin–orbit coupling.", "The remaining notes are on the crystal's structure and ground state.", "Nearly all the compounds of Fr from which the hull is built are copies of like elements' compounds, so a missing competing phase is likelier than usual."], "caution": "The crystal's structure or ground state is in some doubt; see the notes after the results.", "structure": {"cell": {"a": 13.42, "b": 6.15, "c": 12.878, "beta": 122.23}, "sites": [["Fr", "4i", 0.0231, 0, 0.1947], ["Fr", "4i", 0.1833, 0, 0.6028], ["Pb", "4i", 0.2775, 0, 0.1341], ["Bi", "4i", 0.3651, 0, 0.9526], ["Bi", "4i", 0.4858, 0, 0.6106]], "relaxed_in": "r²SCAN+rVV10", "starting_structure": "a guess, made by putting other elements into another crystal's structure, with its cell estimated from like compounds, by learned potentials and a fit to DFT's volumes"}, "values": {"mean_charges_e": {"Fr": 0.67, "Pb": -0.02, "Bi": -0.66}, "charges_of_unlike_sites_e": {"Bi1": -0.51, "Bi2": -0.81}, "mean_basin_volumes_Å3": {"Fr": 45.3, "Pb": 38.1, "Bi": 48.0}}, "ground_state": {"method": "r²SCAN+rVV10", "program": "our DFT code", "energy_above_hull_meV_per_atom": 35, "magnetic_order": "none"}, "notes_on_the_results": {"notes": ["The remaining notes are on the crystal's structure and ground state.", "The ground state's bands, in r²SCAN+rVV10, touch or overlap only slightly, and that functional can close a real gap.", "Spin–orbit coupling takes the ground state's density of states at the Fermi level from 0.06 to 0.11 per eV per atom."]}, "run_times": {"this_property": ["Our DFT code, r²SCAN+rVV10 single point with Bader charges (10 atoms, 240 k-points): 72 s on 16 vCPUs (Intel Xeon)."]}}